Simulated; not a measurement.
{"formula": "LaY3Co8P8", "space_group": "P4/mmm", "property": "altermagnetism and spin splitting", "method": {"name": "r²SCAN", "program": "dft", "known_error": "Its classing of a given order agreed with a second analysis for all 137 antiferromagnets in our tests, so it is as sure as the calculated order and structure."}, "notes": ["These values belong to the calculated collinear order, which may well not be the real one, and another order would have others.", "The remaining notes are on the crystal's structure and ground state.", "r²SCAN can give a metal moments that are too large, or that the real one lacks, and can choose the wrong order."], "caution": "The crystal's structure or ground state is in some doubt; see the notes after the results.", "structure": {"cell": {"a": 3.837, "c": 19.416}, "sites": [["La", "1a", 0, 0, 0], ["Y", "1b", 0, 0, 0.5], ["Y", "2h", 0.5, 0.5, 0.2594], ["Co", "4i", 0, 0.5, 0.1398], ["Co", "4i", 0, 0.5, 0.3798], ["P", "2g", 0, 0, 0.1963], ["P", "2g", 0, 0, 0.3215], ["P", "2h", 0.5, 0.5, 0.0824], ["P", "2h", 0.5, 0.5, 0.4376]], "relaxed_in": "r²SCAN", "starting_structure": "a guess, made by putting other elements into another crystal's structure, and relaxing or resizing it with learned potentials"}, "values": {"is_altermagnet": false, "largest_spin_moment_within_a_sphere_μB": 0.86, "best_other_order_less_best_altermagnet_meV_per_magnetic_atom": -163}, "ground_state": {"method": "r²SCAN", "program": "dft", "energy_above_hull_meV_per_atom": 0, "magnetic_order": "antiferromagnetic", "kind_of_order_is_decided_in_this_method": false}, "notes_on_the_results": {"notes": ["In the calculated order, spins are parallel out to 3.84 Å, and opposed in all of the Co2–Co2 pairs at 4.67 Å and in none of the Co1–Co2 pairs at 5.39 Å. An element's sites are numbered as they come in the structure. The real crystal's pattern can be another.", "It isn't an altermagnet, since a translation takes one spin's atoms to the other's, which makes the two spins' bands the same at every k-point. Of the orders that were searched, the best altermagnet lies 163 meV per Co higher. That compares the best order of each sort on the structure and k-points of the search's rougher runs, and so leaves out what each gains by relaxing.", "The remaining notes are on the crystal's structure and ground state.", "The magnetic order is undecided, since the lowest states are too close to rank with confidence."]}}